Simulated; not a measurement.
{"property": "how strain changes a point defect's energies", "host": "In0.5Ga0.5As ordered in (001) planes", "formula": "InGaAs2", "defect": "Te on a site of As paired with Zn on a site of Ga", "symbol": "Te_As–Zn_Ga", "method": "Plane-wave PAW DFT, in a supercell of 256 sites with one k-point away from Γ, Gaussian smearing of 0.01 eV and no symmetry, at 0 K and without vibrations, dispersion or spin–orbit coupling. Each charge starts from its own lowest site, structure and spin, which a search of many sites, rebonded shapes and random moves had found in r²SCAN and HSE06, without strain and with an older build. HSE06 relaxed the atoms to 0.005 eV/Å without strain, and to 0.01 at each strain of the series. DD-r²SCAN and r²SCAN each moved the atoms again, without strain. Each method has its own lattice and elastic constants, and its cutoff's middle is 390 eV in HSE06, 450 eV in DD-r²SCAN and 450 eV in r²SCAN. DD-r²SCAN is a dielectric-dependent global hybrid on r²SCAN, whose 8.0% of exact exchange is the inverse of r²SCAN's optical permittivity. Each relaxed cell was searched for lower electronic states. A strained one starts from the unstrained structure and magnetic order, so another form may come lower under strain. Dipoles come from the stress less the perfect supercell's, averaged over the defect's own symmetry.", "known_error": "Against measurements, and as a share of their mean size, HSE06 missed the volumes of 12 dopants in Si, Ge, GaAs and diamond by 20% on average, the pressure shifts of 16 levels in Si, Ge, GaAs and InP by 19%, and the traceless dipoles of 6 defects in Si and diamond by 26%, with every clear sign right. Most of those levels' shifts are largely the band's own. No other host was checked, and so no oxide or nitride.", "definitions": "Strain and stress are positive in tension. The conventional cell's a lies along x and its b in the plane of x and y, and tensors are listed as xx, yy, zz, yz, xz and xy. The elastic dipole is minus the formation energy's slope in the strain, with the atoms' chemical potentials fixed. The relaxation volume is that energy's slope in the pressure, where 1 Å³ is 6.24 meV/GPa. It's the crystal's change of volume at a fixed number of sites. An atom's listed neighbours are only its nearest, and may leave out bonds that are over about a tenth longer. This ordered cell's [1 0 0] is zinc blende's [1 1 0]. Under biaxial strain the crystal is a film on the named plane with a free face, and under uniaxial stress a bar along the named direction with free sides, both by linear elasticity. Slopes are for the printed orientation under each equivalent plane or direction. The series takes at each sign the one that lowers the energy most, as if the defect could turn. The values hold only for the printed form and its copies under the host's symmetry. Any form on an unlike site or along an unlike bond wasn't strained, though it can lie close in energy and have slopes of the other sign.", "notes": [], "host_crystal": {"space_group": "P-4m2", "a_b_c_Å": {"HSE06": [4.16, 4.16, 5.926], "DD-r²SCAN": [4.144, 4.144, 5.91], "r²SCAN": [4.153, 4.153, 5.922]}, "volume_per_atom_Å3": {"HSE06": 25.64, "DD-r²SCAN": 25.38, "r²SCAN": 25.54}, "bulk_modulus_GPa": {"HSE06": 64, "DD-r²SCAN": 66, "r²SCAN": 64}, "elastic_constants_in_HSE06_GPa": {"C11": 119, "C12": 24, "C13": 47, "C33": 100, "C44": 47, "C66": 25}, "band_gap_eV": {"HSE06": 0.61, "DD-r²SCAN": 0.67, "r²SCAN": 0.3}, "gap_under_pressure_meV_per_GPa": {"HSE06": 103.9, "DD-r²SCAN": 99.5, "r²SCAN": 96.0}}, "states": [{"charge": 0, "net_spin_μB": 0, "structure_in_HSE06": {"point_group_within_0.04_Å": "m", "in_words": "One Zn has 3 As at 2.45 to 2.46 Å and 1 Te at 2.75 Å, and lies 0.25 Å from a site of Ga, which in the perfect crystal has 4 neighbours at a mean 2.49 Å. One Te has 1 Ga at 2.69 Å, 1 Zn at 2.75 Å and 2 In at 2.82 Å, and lies on a site of As, which in the perfect crystal has 4 neighbours at a mean 2.56 Å.", "nearest_atoms_Å": ["Zn 1.15 0.00 0.75", "Te -1.15 0.00 -0.75", "As 3.08 0.00 -0.76", "As 0.95 -2.11 2.00", "As 0.95 2.11 2.00", "Ga -3.41 0.00 0.72", "In -1.14 -2.24 -2.47", "In -1.14 2.24 -2.47"]}, "Bader_charges_and_volumes_in_HSE06": "Zn +0.62 e and 16.4 Å³; Te -0.64 e and 39.6 Å³; the perfect host's As -0.83 e and 31.3 Å³; the perfect host's Ga +0.83 e and 17.1 Å³; the perfect host's In +0.84 e and 22.9 Å³", "elastic_dipole_eV": {"HSE06": [5.6, 4.5, 4.5, 0.0, -0.4, 0.0], "DD-r²SCAN": [5.7, 4.5, 4.6, 0.0, -0.4, 0.0], "r²SCAN": [5.5, 4.3, 4.4, 0.0, -0.4, 0.0]}, "relaxation_volume_Å3": {"HSE06": 12.3, "DD-r²SCAN": 12.0, "r²SCAN": 11.9}, "slopes_of_the_formation_energy": {"meV_per_%_of_biaxial_strain": {"(0 0 1)": {"HSE06": -59, "DD-r²SCAN": -59, "r²SCAN": -56}}, "meV_per_%_of_strain_under_uniaxial_stress": {"[1 0 0]": {"HSE06": -35, "DD-r²SCAN": -35, "r²SCAN": -34}, "[0 1 0]": {"HSE06": -23, "DD-r²SCAN": -23, "r²SCAN": -21}}}}], "agreement_of_the_methods": "Each of the defect's volumes and slopes has 3 methods. Of the 4 that aren't close to zero, they agree on every sign, and their range is a median 5% of the largest size.", "series_in_HSE06": {"hydrostatic_pressure": {"volume_change_%": [-1.5, 0.0, 1.5], "pressure_GPa": [1.0, 0.0, -0.92], "band_gap_eV": [0.708, 0.608, 0.509], "charge_0": {"change_in_formation_energy_meV": [75, 0, -73], "mean_distance_from_Zn_to_its_3_nearest_As_Å": [2.442, 2.456, 2.469], "mean_distance_from_Te_to_its_1_nearest_Ga_Å": [2.679, 2.693, 2.706]}}, "biaxial_strain_on_(0 0 1)": {"strain_%": [-2.0, -1.0, 0.0, 1.0, 2.0], "stress_GPa": [-2.12, -1.02, 0.0, 0.96, 1.85], "volume_change_per_unit_strain": 1.05, "band_gap_eV": [0.675, 0.645, 0.608, 0.566, 0.484], "charge_0": {"change_in_formation_energy_meV": [115, 58, 0, -59, -120], "mean_distance_from_Zn_to_its_3_nearest_As_Å": [2.435, 2.445, 2.456, 2.466, 2.477], "mean_distance_from_Te_to_its_1_nearest_Ga_Å": [2.675, 2.684, 2.693, 2.702, 2.711]}}, "uniaxial_stress_along_[1 0 0]_unless_another_is_named": {"strain_%": [-1.0, 0.0, 1.0], "stress_GPa": [-0.99, 0.0, 0.95], "volume_change_per_unit_strain": 0.52, "band_gap_eV": [0.587, 0.608, 0.552], "charge_0": {"direction": ["[0 1 0]", null, "[1 0 0]"], "change_in_formation_energy_meV": [23, 0, -35], "mean_distance_from_Zn_to_its_3_nearest_As_Å": [2.448, 2.456, 2.458], "mean_distance_from_Te_to_its_1_nearest_Ga_Å": [2.693, 2.693, 2.702]}}}, "run_times": ["HSE06 relaxation and search for lower states of the perfect supercell, in the DFT code (256 atoms): 104 s on one H200.", "HSE06 relaxation and search for lower states, in the DFT code (256 atoms): 124 s on one H100.", "HSE06 relaxations and searches for lower states under strain of the perfect supercell, in the DFT code, 4 runs (256 atoms): 194 to 353 s each on one H200.", "HSE06 relaxations and searches for lower states under strain, in the DFT code (256 atoms): 883 s on one H100.", "DD-r²SCAN relaxation and search for lower states of the perfect supercell, in the DFT code (256 atoms): 133 s on one H200.", "DD-r²SCAN relaxation and search for lower states, in the DFT code (256 atoms): 161 s on one H100.", "r²SCAN relaxation and search for lower states of the perfect supercell, in the DFT code (256 atoms): 312 s on 32 vCPUs (AMD EPYC).", "r²SCAN relaxation and search for lower states, in the DFT code (256 atoms): 575 s on 32 vCPUs (AMD EPYC 9755)."]}